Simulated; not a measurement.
{"formula": "YHfGe4", "space_group": "Amm2", "property": "orbital make-up of the electronic states", "method": {"name": "r²SCAN, with Löwdin's projections of the states", "program": "our DFT code", "known_error": "In our tests on 61 crystals, our DFT code and VASP agreed within 0.05 eV on a centre and 1 point on a share nine times in ten, but another choice of orbitals often changes a share by 10 to 60% of itself, and typically moves a centre by 0.1 eV, or by 0.3 for an early metal's d and 0.7 for a metal's p."}, "notes": ["Our DFT code projects the states on free atoms' orbitals, made orthogonal by Löwdin's method, and our own script averages over energy, so counts and shares are approximate.", "A shell's centre is the mean energy of the middle 80% of its filled states, over all its element's atoms, and its marks are the means around their 10% and 90% points. Its count includes its share of the bonds, so a formally empty shell has one too.", "Energies are from the Fermi level, and states are counted down to −17 eV. A shell may have gaps between its marks, so its centre is a mean and needn't be a level. Weight in a distant band can pull a mark far out, and the centre too.", "Densities of states are of both spins, and are converged to about 5%, except beside narrow peaks and in dips. Those at the Fermi level are averaged over about 0.1 eV, so beside a steep edge they take in its tail.", "The rest of the states lies in shells that aren't named, such as most elements' outer s, or in no orbital, as between the atoms. Most metals' empty p shells aren't projected on, so their neighbours' counts and shares take in part of that weight.", "The d shell of Y is wide enough to take in part of the neighbours' states, so its weight in the filled states and at the Fermi level can be too high.", "These states are calculated without spin–orbit coupling, which would split Hf 5d."], "values": {"filled_shells": {"Y 4d": {"electrons_per_atom": 2.2, "centre_eV": -2.57, "lower_mark_eV": -8.3, "upper_mark_eV": -0.5}, "Hf 5d": {"electrons_per_atom": 3.2, "centre_eV": -2.74, "lower_mark_eV": -8.2, "upper_mark_eV": -0.7}, "Ge 4s": {"electrons_per_atom": 1.4, "centre_eV": -8.57, "lower_mark_eV": -11.5, "upper_mark_eV": -3.8}, "Ge 4p": {"electrons_per_atom": 2.7, "centre_eV": -3.19, "lower_mark_eV": -8.1, "upper_mark_eV": -1.0}}, "states_at_the_fermi_level_per_eV_per_atom": 0.25, "mean_states_per_eV_per_atom_in_ranges_from_the_fermi_level": {"−1.5 to 0 eV": 0.48, "−0.3 to 0 eV": 0.27, "0 to 0.3 eV": 0.23, "0 to 1.5 eV": 0.3}, "shares_at_the_fermi_level_percent": {"Ge 4p": 46, "Y 4d": 25, "Hf 5d": 22, "Ge 4s": 4, "the rest": 3}, "states_at_the_fermi_level_per_eV_per_atom_of_its_element": {"Y 4d": 0.38, "Hf 5d": 0.34, "Ge 4s": 0.015, "Ge 4p": 0.17}}, "structure": {"cell": {"a": 3.795, "b": 3.873, "c": 15.929}, "sites": [["Y", "2a", 0, 0, 0], ["Hf", "2b", 0.5, 0, 0.2153], ["Ge", "2a", 0, 0, 0.3533], ["Ge", "2a", 0, 0, 0.6716], ["Ge", "2b", 0.5, 0, 0.5674], ["Ge", "2b", 0.5, 0, 0.85]], "relaxed_in": "r²SCAN", "starting_structure": "a guess, made by putting other elements into another crystal's structure, and relaxing or resizing it with learned potentials"}, "ground_state": {"method": "r²SCAN", "program": "our DFT code", "energy_above_hull_meV_per_atom": 1, "magnetic_order": "none"}, "notes_on_the_results": {"notes": ["Within 1.5 eV of the Fermi level the density of states, per eV and atom and averaged over about 0.1 eV, is highest (0.80) at the lower end of that range. Within 1.5 eV of the Fermi level it is lowest (0.19) at +0.30 eV."]}, "run_times": {"this_property": ["Our DFT code, r²SCAN single point with density of states (6 atoms, 900 k-points, 5,508-point k-mesh for the density of states): 49 s on 16 vCPUs (AMD EPYC)."]}}